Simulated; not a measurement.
{"subject": "Segregation of V to the Σ9 (114)[1-10] symmetric tilt boundary of Mo (bcc)", "series": ["Guests at the Σ9 (114)[1-10] symmetric tilt boundary of Mo (bcc), in which the guest changes", "V at the grain boundaries of Mo (bcc), in which the boundary changes", "V at the Σ9 (114)[1-10] symmetric tilt boundary of bcc metals, in which the host changes"], "method": "Plane-wave PAW r²SCAN, at a cutoff of 450 eV, with no spin–orbit coupling, zero-point energy or entropy. The periodic cell has 144 sites and one guest for every 0.84 nm² of the boundary, 8.9 Å from its images. Its size is fixed, and its second boundary, whose atoms are held, is 13.6 Å away. The learned potential PET-MAD proposed forms at the boundary from 25 starts. r²SCAN relaxed 7 of those forms, mostly the likeliest to be lowest. The perfect crystal, in a cell of 128 sites, was searched likewise. The starts had the guest both on sites and in holes, and an atom that it replaces goes to the perfect crystal. A guest beside a vacancy wasn't tried, and a large one may lie lower there. Relaxations ran to 0.015 eV/Å, looser than the program's default, on 5 k-points with a Gaussian smearing of 0.25 eV. Each energy is a single point on 24 k-points, at a smearing of 0.15 eV, with a search for lower electronic states, extrapolated to no smearing. In those the program solves a few k-points and interpolates to the rest, which isn't its default, and the search's trials take a coarser mesh. The other cells' meshes are about as dense. The other methods are such single points on r²SCAN's lowest structures, scaled to their own volume of Mo: PBEsol (360 eV, lengths × 0.9932) and RPBE (360 eV, lengths × 1.008). Neighbours are an element's atoms up to 1.25 times as far as its nearest. A segregation energy is a form's energy less that of the guest's lowest form in the perfect crystal, so a negative one means that the boundary binds it. Whether the guest would dissolve or precipitate isn't tested.", "known_errors": "In our tests on 14 cases in metals, twice the area moved the lowest segregation energy by 0.04 eV on average (6% of the mean size, and at most 0.20 eV), and the change in the work of separation by 0.05 eV on average (5% of the mean size, and at most 0.39 eV). Harder searches on other potentials found a form over 0.05 eV lower, in the bulk or at the boundary, in none of 40 random cases, and on the faces in 1 of 40.", "lab_check": "This sort missed its lab check, of segregation energies in metals. Differences between guests' enthalpies in one metal were off by 0.43 eV, or 139% of their measured size. The median of three of our higher-energy boundaries stood for a polycrystal. Ours is the lowest site's energy at 0 K, while a measurement is made hot, and averages over many sites.", "clean_boundary": {"method": "r²SCAN", "crystal": "bcc", "sigma": 9, "disorientation_deg": 38.94, "energy_J_m2": 2.092, "excess_volume_A": 0.28, "work_of_separation_J_m2": 4.62, "roomiest_hole_radius_A": 2.16, "roomiest_hole_radius_in_the_bulk_A": 1.76, "repeat_in_coincidence_cells": 1, "found_by": "A search of 4,079 trials on interatomic potentials, ranked by the learned PET-MAD, varied the grains' slide, the boundary's number of atoms and its repeat, at the crystal's composition. r²SCAN relaxed the lowest candidates, and this is the lowest of those that ended soundly, or the simplest that ties with it."}, "in_the_perfect_crystal": [{"form": "in place of Mo", "r²SCAN": {"site_without_the_guest": {"neighbours": "14 Mo at a mean 2.91 Å", "Voronoi_volume_A3": 15.6}, "guest_to_neighbours_A": {"Mo": [2.71, 2.71, 2.71, 2.71, 2.71, 2.71, 2.71, 2.71, 3.14, 3.14, 3.14, 3.14, 3.14, 3.14]}, "guest_Voronoi_volume_A3": 15.4, "largest_move_of_the_host_A": 0.02, "guest_Bader_charge_e": 0.74, "guest_Hirshfeld_moment_muB": 0.0}, "PBEsol": {"guest_Hirshfeld_moment_muB": 0.0}, "RPBE": {"guest_Hirshfeld_moment_muB": 0.0}}], "at_the_boundary": [{"form": "in place of Mo, on the plane (the tightest site)", "such_places_per_nm2": 4.75, "r²SCAN": {"site_without_the_guest": {"neighbours": "11 Mo at a mean 2.78 Å", "Voronoi_volume_A3": 15.1}, "guest_to_neighbours_A": {"Mo": [2.5, 2.56, 2.58, 2.64, 2.64, 2.64, 2.64, 2.93, 2.93, 3.03, 3.04]}, "guest_Voronoi_volume_A3": 14.4, "largest_move_of_the_host_A": 0.07, "guest_Bader_charge_e": 0.51, "guest_Hirshfeld_moment_muB": 0.0, "segregation_energy_eV": -0.12}, "PBEsol": {"guest_Hirshfeld_moment_muB": 0.0}, "RPBE": {"guest_Hirshfeld_moment_muB": 0.0}}, {"form": "in place of Mo, 2.9 Å from the plane", "such_places_per_nm2": 4.75, "r²SCAN": {"site_without_the_guest": {"neighbours": "14 Mo at a mean 2.91 Å", "Voronoi_volume_A3": 15.7}, "guest_to_neighbours_A": {"Mo": [2.67, 2.67, 2.67, 2.68, 2.71, 2.71, 2.77, 2.96, 3.0, 3.1, 3.11, 3.11, 3.14, 3.14]}, "guest_Voronoi_volume_A3": 15.4, "largest_move_of_the_host_A": 0.05, "guest_Bader_charge_e": 0.77, "guest_Hirshfeld_moment_muB": 0.0, "segregation_energy_eV": 0.07}}, {"form": "in place of Mo, 2.6 Å from the plane", "such_places_per_nm2": 4.75, "r²SCAN": {"site_without_the_guest": {"neighbours": "14 Mo at a mean 2.93 Å", "Voronoi_volume_A3": 16.1}, "guest_to_neighbours_A": {"Mo": [2.67, 2.67, 2.67, 2.69, 2.71, 2.71, 2.78, 2.97, 2.98, 3.1, 3.1, 3.11, 3.13, 3.13]}, "guest_Voronoi_volume_A3": 15.4, "largest_move_of_the_host_A": 0.45, "guest_Bader_charge_e": 0.77, "guest_Hirshfeld_moment_muB": 0.0, "segregation_energy_eV": 0.1}}, {"form": "in place of Mo, 3.6 Å from the plane", "such_places_per_nm2": 4.75, "r²SCAN": {"site_without_the_guest": {"neighbours": "13 Mo at a mean 2.89 Å", "Voronoi_volume_A3": 15.7}, "guest_to_neighbours_A": {"Mo": [2.62, 2.68, 2.71, 2.71, 2.72, 2.72, 2.72, 2.76, 3.13, 3.13, 3.13, 3.14, 3.14]}, "guest_Voronoi_volume_A3": 15.4, "largest_move_of_the_host_A": 0.06, "guest_Bader_charge_e": 0.72, "guest_Hirshfeld_moment_muB": 0.0, "segregation_energy_eV": 0.1}}, {"form": "in place of Mo, 1.3 Å from the plane", "such_places_per_nm2": 4.75, "r²SCAN": {"site_without_the_guest": {"neighbours": "11 Mo at a mean 2.84 Å", "Voronoi_volume_A3": 16.3}, "guest_to_neighbours_A": {"Mo": [2.58, 2.64, 2.65, 2.66, 2.66, 2.66, 2.72, 2.81, 3.04, 3.14, 3.14]}, "guest_Voronoi_volume_A3": 15.3, "largest_move_of_the_host_A": 0.47, "guest_Bader_charge_e": 0.66, "guest_Hirshfeld_moment_muB": 0.0, "segregation_energy_eV": 0.14}}, {"form": "in place of Mo, 1.9 Å from the plane", "such_places_per_nm2": 4.75, "r²SCAN": {"site_without_the_guest": {"neighbours": "9 Mo at a mean 2.82 Å", "Voronoi_volume_A3": 16.7}, "guest_to_neighbours_A": {"Mo": [2.56, 2.63, 2.66, 2.7, 2.7, 2.78, 2.89, 2.89, 3.09, 3.09, 3.12, 3.15, 3.15]}, "guest_Voronoi_volume_A3": 15.7, "largest_move_of_the_host_A": 0.44, "guest_Bader_charge_e": 0.7, "guest_Hirshfeld_moment_muB": 0.0, "segregation_energy_eV": 0.18}}, {"form": "in place of Mo, 0.3 Å from the plane (the roomiest site)", "such_places_per_nm2": 4.75, "r²SCAN": {"site_without_the_guest": {"neighbours": "12 Mo at a mean 3.05 Å", "Voronoi_volume_A3": 19.3}, "guest_to_neighbours_A": {"Mo": [2.65, 2.89, 2.94, 2.94, 3.04, 3.06, 3.07, 3.1, 3.18, 3.18, 3.25, 3.29, 3.29]}, "guest_Voronoi_volume_A3": 19.5, "largest_move_of_the_host_A": 0.05, "guest_Bader_charge_e": 0.87, "guest_Hirshfeld_moment_muB": 1.54, "segregation_energy_eV": 0.36}}], "lowest_form": {"segregation_energy_eV": {"r²SCAN": -0.12, "PBEsol": -0.12, "RPBE": -0.06}, "agreement": "The methods agree on the sign. In r²SCAN, PBEsol and RPBE the boundary binds the guest. They span 0.06 eV, or 50% of the largest."}, "cohesion": {"method": "The cell is parted at the weakest cut that was found for the clean boundary (others may be as weak) by 13 Å of vacuum, with a dipole correction, and relaxed. The change in the work of separation is the guest's energy on the faces less that in its lowest form at the boundary (Rice and Wang's measure), so a positive one strengthens it and a negative one embrittles it. This is ideal brittle parting, with no plasticity, and it matters only as far as the guest gathers there. r²SCAN relaxed 7 of the potential's forms on the faces.", "lab_check": "This sort passed its lab check, of the sign of a guest's effect on cohesion in metals. Most of those measurements are loose, and the size of the change is unchecked.", "with_the_guest_in_its_lowest_form_on_or_just_under_either_face": {"form": "in place of Mo, 2.8 Å beneath the outermost plane of a face", "r²SCAN": {"site_without_the_guest": {"neighbours": "14 Mo at a mean 2.89 Å", "Voronoi_volume_A3": 15.4}, "guest_to_neighbours_A": {"Mo": [2.54, 2.68, 2.69, 2.7, 2.7, 2.75, 2.75, 2.79, 2.95, 3.11, 3.13, 3.13, 3.15, 3.15]}, "guest_Voronoi_volume_A3": 15.1, "largest_move_of_the_host_A": 0.06, "guest_Bader_charge_e": 0.79, "guest_Hirshfeld_moment_muB": 0.0, "change_in_work_function_eV": -0.01, "segregation_energy_eV": 0.0}, "PBEsol": {"guest_Hirshfeld_moment_muB": 0.0}, "RPBE": {"guest_Hirshfeld_moment_muB": 0.0}, "change_in_work_of_separation_eV_per_guest": {"r²SCAN": 0.12, "PBEsol": 0.12, "RPBE": 0.07}, "at_this_coverage": {"r²SCAN": {"J_m2": 0.02, "percent_of_the_clean_work": 0.5}}, "agreement": "The methods agree on the sign. In r²SCAN, PBEsol and RPBE it raises the work of separation of the boundary. They span 0.05 eV, or 42% of the largest."}, "with_the_guest_left_where_that_cut_finds_it": {"form": "in place of Mo, in the outermost plane of a face", "r²SCAN": {"site_without_the_guest": {"neighbours": "5 Mo at a mean 2.65 Å"}, "guest_to_neighbours_A": {"Mo": [2.55, 2.63, 2.64, 2.64, 2.97, 3.17, 3.18]}, "largest_move_of_the_host_A": 0.03, "guest_Bader_charge_e": 0.41, "guest_Hirshfeld_moment_muB": 1.95, "change_in_work_function_eV": -0.06, "segregation_energy_eV": 0.08}, "PBEsol": {"guest_Hirshfeld_moment_muB": 0.0}, "RPBE": {"guest_Hirshfeld_moment_muB": 1.15}, "change_in_work_of_separation_eV_per_guest": {"r²SCAN": 0.19, "PBEsol": 0.33, "RPBE": 0.28}, "at_this_coverage": {"r²SCAN": {"J_m2": 0.04, "percent_of_the_clean_work": 0.8}}, "agreement": "The methods agree on the sign. In r²SCAN, PBEsol and RPBE it raises the work of this parting, which isn't the easiest. They span 0.14 eV, or 42% of the largest."}}, "structure": {"about": "The lowest form at the boundary, relaxed in r²SCAN, in Å, from the guest outwards. The boundary is normal to z.", "cell": [[8.912, 0.0, 0.0], [0.0, 9.452, 0.0], [0.0, 0.0, 27.294]], "atoms": "V 0.00 0.00 0.00; Mo 0.00 -1.55 -1.96; Mo 0.00 -1.65 1.95; Mo 0.00 2.57 0.16; Mo 2.21 0.50 1.36; Mo 2.20 0.60 -1.33; Mo -2.21 0.60 -1.33; Mo -2.21 0.50 1.36; Mo 0.00 1.12 -2.71; Mo 0.00 1.02 2.75; Mo 2.19 -2.09 0.18; Mo -2.20 -2.09 0.18; Mo 2.22 -1.00 -3.43; Mo -2.23 -1.00 -3.43; Mo 2.22 -1.10 3.46; Mo -2.23 -1.10 3.46; Mo 2.22 3.06 1.99; Mo -2.23 3.06 1.99; Mo 0.00 -4.12 -1.34; Mo 2.22 3.15 -2.00; Mo -2.23 3.15 -2.00; Mo 0.00 -4.23 1.38; Mo 4.46 -0.01 0.00; Mo 0.00 -0.46 -4.93; Mo 0.00 -0.57 4.95; Mo 0.00 3.62 3.46; Mo 2.22 -3.60 -2.72; Mo -2.23 -3.60 -2.72; Mo 2.22 1.55 4.26; Mo 2.22 1.66 -4.22; Mo -2.23 1.56 4.25; Mo -2.23 1.66 -4.22; Mo 0.00 3.73 -3.43; Mo 2.22 -3.70 2.77; Mo -2.23 -3.70 2.77; Mo 4.45 -1.57 -2.01; Mo 4.45 -1.66 2.00; Mo 4.45 2.62 0.19; Mo 0.00 -3.06 -4.21; Mo -2.22 4.71 0.00; Mo 2.22 4.71 0.00; Mo 0.00 -3.17 4.25; Mo 4.45 1.02 2.76; Mo 4.45 1.13 -2.72; Mo 0.00 2.06 5.72; Mo 0.00 2.17 -5.69; Mo 4.46 -4.12 -1.34; Mo 4.45 -4.22 1.37; Mo 2.22 -2.56 -5.69; Mo -2.23 -2.56 -5.69; Mo 4.45 -0.46 -4.93; Mo 4.45 -0.57 4.96; Mo 2.22 -2.67 5.72; Mo -2.23 -2.67 5.72; Mo 4.45 3.62 3.46; Mo 4.45 3.73 -3.43; Mo 2.23 0.05 -6.40; Mo -2.23 0.05 -6.40; Mo 2.22 -0.05 6.43; Mo -2.23 -0.05 6.43; Mo 2.22 4.16 4.96; Mo -2.23 4.16 4.96; Mo 4.45 -3.06 -4.22; Mo 2.22 4.27 -4.93; Mo -2.23 4.27 -4.93; Mo 4.45 -3.17 4.26; Mo 0.00 -2.03 -7.19; Mo 4.45 2.06 5.72; Mo 0.00 -2.14 7.23; Mo 4.45 2.17 -5.69; Mo 0.00 -4.67 -6.40; Mo 0.00 0.59 -7.91; Mo 0.00 0.48 7.94; Mo 0.00 4.67 6.44; Mo 2.23 2.59 7.23; Mo 2.23 2.70 -7.19; Mo -2.23 2.59 7.23; Mo -2.23 2.70 -7.19; Mo 4.45 -2.03 -7.19; Mo 4.45 -2.14 7.23; Mo 2.23 -1.51 -8.67; Mo -2.23 -1.51 -8.67; Mo 4.45 -4.67 -6.40; Mo 4.46 0.59 -7.91; Mo 4.45 4.67 6.44; Mo 4.45 0.48 7.94; Mo 2.23 -1.63 8.69; Mo -2.23 -1.63 8.69; Mo 2.23 -4.14 -7.91; Mo -2.23 -4.14 -7.91; Mo 0.00 3.10 8.69; Mo 0.00 3.22 -8.67; Mo 2.23 -4.25 7.94; Mo -2.23 -4.25 7.94; Mo 2.23 1.09 -9.37; Mo -2.23 1.09 -9.37; Mo 2.23 0.98 9.41; Mo -2.23 0.98 9.41; Mo 0.00 -3.64 -9.37; Mo 0.00 -3.75 9.41; Mo 0.00 -0.98 -10.17; Mo 4.45 3.10 8.69; Mo 0.00 -1.09 10.20; Mo 4.46 3.22 -8.67; Mo 0.00 1.62 -10.86; Mo 4.45 -3.64 -9.37; Mo 0.00 1.52 10.91; Mo 2.23 3.64 10.20; Mo -2.23 3.64 10.20; Mo 2.23 3.75 -10.17; Mo -2.23 3.75 -10.17; Mo 4.45 -3.75 9.41; Mo 4.46 -0.98 -10.17; Mo 4.45 -1.09 10.20; Mo 2.23 -3.10 -10.86; Mo -2.23 -3.10 -10.86; Mo 2.23 -3.21 10.91; Mo -2.23 -3.21 10.91; Mo 2.23 -0.52 11.62; Mo -2.23 -0.52 11.62; Mo 4.46 1.62 -10.86; Mo 2.23 -0.42 -11.64; Mo -2.23 -0.42 -11.64; Mo 4.46 1.51 10.91; Mo 0.00 4.21 11.62; Mo 0.00 4.31 -11.64; Mo 0.00 -2.58 -12.27; Mo 0.00 -2.69 12.30; Mo 2.23 2.15 -12.27; Mo -2.23 2.15 -12.27; Mo 2.23 2.03 12.30; Mo -2.23 2.03 12.30; Mo 4.45 4.21 11.62; Mo 4.45 4.31 -11.64; Mo 4.45 -2.58 -12.27; Mo 4.45 -2.69 12.30; Mo 0.00 0.03 -13.43; Mo 0.00 2.66 13.64; Mo 2.23 -2.07 13.64; Mo -2.23 -2.07 13.64; Mo 4.45 0.03 -13.43; Mo 2.23 -4.70 -13.43; Mo -2.23 -4.70 -13.43; Mo 4.45 2.66 13.64"}, "run_times": ["relaxations with the learned potential PET-MAD, which propose the guest's sites, 3 runs (128 to 144 atoms): 73 to 136 s each on 16 vCPUs (AMD EPYC).", "r²SCAN relaxation, 5 runs (128 to 144 atoms): 177 to 913 s each on 8 vCPUs (AMD EPYC, AMD EPYC 9755).", "r²SCAN relaxation, 10 runs (128 to 145 atoms): 419 to 1,687 s each on 16 vCPUs (AMD EPYC, AMD EPYC 9755, Intel Xeon, Intel Xeon 6975P-C).", "r²SCAN single point, with a search for lower electronic states, in the DFT code, 2 runs (128 atoms): 340 to 729 s each on 16 vCPUs (AMD EPYC, AMD EPYC 9755).", "PBEsol stresses of the perfect crystal, for its lattice, in the DFT code (1 atoms): 5 s on 16 vCPUs (AMD EPYC).", "PBEsol single point, with a search for lower electronic states, in the DFT code (128 atoms): 242 s on 16 vCPUs (Intel Xeon).", "PBEsol single point, with a search for lower electronic states, in the DFT code, 3 runs (128 to 144 atoms): 25 to 35 s each on one H200.", "RPBE stresses of the perfect crystal, for its lattice, in the DFT code (1 atoms): 4 s on 16 vCPUs (AMD EPYC).", "RPBE single point, with a search for lower electronic states, in the DFT code (128 atoms): 382 s on 16 vCPUs (Intel Xeon).", "RPBE single point, with a search for lower electronic states, in the DFT code (128 atoms): 15 s on one H200.", "r²SCAN single point, with a search for lower electronic states, in the DFT code (144 atoms): 48 s on one H200.", "r²SCAN single point, with a search for lower electronic states, in the DFT code, 11 runs (144 atoms): 42 to 96 s each on one H100.", "PBEsol single point, with a search for lower electronic states, in the DFT code, 3 runs (144 atoms): 30 to 96 s each on one H100.", "RPBE single point, with a search for lower electronic states, in the DFT code, 5 runs (144 atoms): 34 to 59 s each on one H100.", "r²SCAN relaxation (144 atoms): 19 s on one H200.", "r²SCAN relaxation, 7 runs (144 to 145 atoms): 21 to 41 s each on one H100."]}